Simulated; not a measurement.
{"formula": "Lu3NbO7", "space_group": "P-1", "property": "infrared spectrum", "method": {"name": "r²SCAN, from the harmonic vibrations at Γ and the Born charges", "program": "dft", "known_error": "In our tests of r²SCAN on 200 measured infrared and Raman lines of 41 crystals, half of the frequencies were within 1.6% and nine in ten within 7%, soft ones worst, but no intensity was compared with a measurement."}, "notes": ["By symmetry, the optical modes are 30Ag, seen in Raman spectra alone; and 33Au, seen in infrared spectra alone.", "Only a few kinds of bond are examined in naming a mode's motion, so it may also stretch others.", "The lines are at their harmonic, transverse frequencies. Stability away from Γ wasn't calculated. Intensities are areas, averaged over directions and for a mole of the formula as it's written. A relative one has the largest as 100, and is null where symmetry forbids the line. Only the main shares of the kinetic energy are given.", "The remaining notes are on the crystal's structure and ground state.", "In a wide-gap oxide of Ti, V, Nb, Ta, Mo or W, the gap in r²SCAN is typically 0 to 15% below the measured edge of absorption, by our tests."], "caution": "Some of these results are doubtful; see the notes after them.", "structure": {"cell": {"a": 6.228, "b": 6.35, "c": 7.438, "alpha": 73.33, "beta": 89.55, "gamma": 82.2}, "sites": [["Lu", "2i", 0.2651, 0.4609, 0.3851], ["Lu", "2i", 0.2675, 0.4527, 0.8953], ["Lu", "2i", 0.4539, 0.993, 0.749], ["Nb", "1a", 0, 0, 0], ["Nb", "1b", 0, 0, 0.5], ["O", "2i", 0.0729, 0.6614, 0.1104], ["O", "2i", 0.0789, 0.6765, 0.5447], ["O", "2i", 0.0963, 0.9482, 0.7641], ["O", "2i", 0.2937, 0.0687, 0.0204], ["O", "2i", 0.2948, 0.0742, 0.4467], ["O", "2i", 0.4441, 0.3463, 0.6661], ["O", "2i", 0.4632, 0.36, 0.1592]], "relaxed_in": "r²SCAN", "starting_structure": "a guess, made by putting other elements into another crystal's structure, and relaxing or resizing it with learned potentials"}, "values": {"infrared_active_lines": 33, "strongest_line_cm-1": 387, "its_intensity_km_per_mol": 1183, "total_intensity_km_per_mol": 12944, "highest_polar_longitudinal_frequency_cm-1": 756, "lines": [{"frequency_cm-1": 40, "symmetry": "Au", "relative_intensity": 13, "raman_active": false, "kinetic_energy": "Lu 59%, O 21%, Nb 20%"}, {"frequency_cm-1": 61, "symmetry": "Au", "relative_intensity": 10, "raman_active": false, "kinetic_energy": "Lu 52%, Nb 26%, O 22%"}, {"frequency_cm-1": 83, "symmetry": "Au", "relative_intensity": 16, "raman_active": false, "kinetic_energy": "Lu 57%, Nb 36%"}, {"frequency_cm-1": 83, "symmetry": "Ag", "relative_intensity": null, "raman_active": true, "kinetic_energy": "Lu 96%"}, {"frequency_cm-1": 87, "symmetry": "Ag", "relative_intensity": null, "raman_active": true, "kinetic_energy": "Lu 98%"}, {"frequency_cm-1": 96, "symmetry": "Au", "relative_intensity": 10, "raman_active": false, "kinetic_energy": "Lu 81%"}, {"frequency_cm-1": 103, "symmetry": "Au", "relative_intensity": 4, "raman_active": false, "kinetic_energy": "Lu 79%, Nb 15%"}, {"frequency_cm-1": 110, "symmetry": "Ag", "relative_intensity": null, "raman_active": true, "kinetic_energy": "Lu 90%"}, {"frequency_cm-1": 119, "symmetry": "Ag", "relative_intensity": null, "raman_active": true, "kinetic_energy": "Lu 96%"}, {"frequency_cm-1": 123, "symmetry": "Au", "relative_intensity": 47, "raman_active": false, "kinetic_energy": "Lu 50%, O 37%"}, {"frequency_cm-1": 123, "symmetry": "Ag", "relative_intensity": null, "raman_active": true, "kinetic_energy": "Lu 68%, O 32%"}, {"frequency_cm-1": 126, "symmetry": "Au", "relative_intensity": 44, "raman_active": false, "kinetic_energy": "Lu 56%, O 35%"}, {"frequency_cm-1": 127, "symmetry": "Ag", "relative_intensity": null, "raman_active": true, "kinetic_energy": "Lu 73%, O 27%"}, {"frequency_cm-1": 142, "symmetry": "Ag", "relative_intensity": null, "raman_active": true, "kinetic_energy": "Lu 71%, O 29%"}, {"frequency_cm-1": 146, "symmetry": "Au", "relative_intensity": 17, "raman_active": false, "kinetic_energy": "Nb 42%, Lu 33%, O 25%"}, {"frequency_cm-1": 163, "symmetry": "Ag", "relative_intensity": null, "raman_active": true, "kinetic_energy": "Lu 96%"}, {"frequency_cm-1": 166, "symmetry": "Au", "relative_intensity": 16, "raman_active": false, "kinetic_energy": "Lu 61%, Nb 23%, O 15%"}, {"frequency_cm-1": 171, "symmetry": "Ag", "relative_intensity": null, "raman_active": true, "kinetic_energy": "Lu 92%"}, {"frequency_cm-1": 187, "symmetry": "Au", "relative_intensity": 29, "raman_active": false, "kinetic_energy": "O 60%, Nb 25%"}, {"frequency_cm-1": 197, "symmetry": "Ag", "relative_intensity": null, "raman_active": true, "kinetic_energy": "Lu 92%"}, {"frequency_cm-1": 200, "symmetry": "Au", "relative_intensity": 11, "raman_active": false, "kinetic_energy": "O 35%, Nb 35%, Lu 30%"}, {"frequency_cm-1": 204, "symmetry": "Au", "relative_intensity": 48, "raman_active": false, "kinetic_energy": "O 52%, Lu 24%, Nb 24%"}, {"frequency_cm-1": 227, "symmetry": "Au", "relative_intensity": 78, "raman_active": false, "kinetic_energy": "O 53%, Nb 26%, Lu 20%"}, {"frequency_cm-1": 246, "symmetry": "Au", "relative_intensity": 45, "raman_active": false, "kinetic_energy": "O 65%, Nb 25%"}, {"frequency_cm-1": 255, "symmetry": "Ag", "relative_intensity": null, "raman_active": true, "kinetic_energy": "O 93%"}, {"frequency_cm-1": 266, "symmetry": "Au", "relative_intensity": 82, "raman_active": false, "kinetic_energy": "O 73%, Nb 17%"}, {"frequency_cm-1": 271, "symmetry": "Au", "relative_intensity": 16, "raman_active": false, "kinetic_energy": "O 63%, Nb 30%"}, {"frequency_cm-1": 283, "symmetry": "Ag", "relative_intensity": null, "raman_active": true, "kinetic_energy": "O 97%"}, {"frequency_cm-1": 291, "symmetry": "Au", "relative_intensity": 51, "raman_active": false, "kinetic_energy": "O 83%"}, {"frequency_cm-1": 293, "symmetry": "Ag", "relative_intensity": null, "raman_active": true, "kinetic_energy": "O 95%"}, {"frequency_cm-1": 306, "symmetry": "Ag", "relative_intensity": null, "raman_active": true, "kinetic_energy": "O 99%"}, {"frequency_cm-1": 311, "symmetry": "Au", "relative_intensity": 40, "raman_active": false, "kinetic_energy": "O 80%, Nb 16%"}, {"frequency_cm-1": 327, "symmetry": "Au", "relative_intensity": 37, "raman_active": false, "kinetic_energy": "O 52%, Nb 45%"}, {"frequency_cm-1": 348, "symmetry": "Au", "relative_intensity": 60, "raman_active": false, "kinetic_energy": "O 82%, Nb 16%"}, {"frequency_cm-1": 349, "symmetry": "Ag", "relative_intensity": null, "raman_active": true, "kinetic_energy": "O 98%"}, {"frequency_cm-1": 355, "symmetry": "Au", "relative_intensity": 45, "raman_active": false, "kinetic_energy": "O 87%"}, {"frequency_cm-1": 357, "symmetry": "Au", "relative_intensity": 21, "raman_active": false, "kinetic_energy": "O 89%"}, {"frequency_cm-1": 360, "symmetry": "Ag", "relative_intensity": null, "raman_active": true, "kinetic_energy": "O 97%"}, {"frequency_cm-1": 371, "symmetry": "Au", "relative_intensity": 2, "raman_active": false, "kinetic_energy": "O 98%"}, {"frequency_cm-1": 385, "symmetry": "Ag", "relative_intensity": null, "raman_active": true, "kinetic_energy": "O 98%"}, {"frequency_cm-1": 387, "symmetry": "Au", "relative_intensity": 100, "raman_active": false, "kinetic_energy": "O 81%, Nb 17%"}, {"frequency_cm-1": 392, "symmetry": "Ag", "relative_intensity": null, "raman_active": true, "kinetic_energy": "O 99%"}, {"frequency_cm-1": 396, "symmetry": "Ag", "relative_intensity": null, "raman_active": true, "kinetic_energy": "O 99%"}, {"frequency_cm-1": 429, "symmetry": "Ag", "relative_intensity": null, "raman_active": true, "kinetic_energy": "O 100%"}, {"frequency_cm-1": 430, "symmetry": "Au", "relative_intensity": 19, "raman_active": false, "kinetic_energy": "O 80%, Nb 18%"}, {"frequency_cm-1": 452, "symmetry": "Ag", "relative_intensity": null, "raman_active": true, "kinetic_energy": "O 99%"}, {"frequency_cm-1": 470, "symmetry": "Ag", "relative_intensity": null, "raman_active": true, "kinetic_energy": "O 99%"}, {"frequency_cm-1": 475, "symmetry": "Au", "relative_intensity": 36, "raman_active": false, "kinetic_energy": "O 96%"}, {"frequency_cm-1": 480, "symmetry": "Au", "relative_intensity": 30, "raman_active": false, "kinetic_energy": "O 78%, Nb 21%", "motion": "stretches Nb–O"}, {"frequency_cm-1": 490, "symmetry": "Ag", "relative_intensity": null, "raman_active": true, "kinetic_energy": "O 99%"}, {"frequency_cm-1": 516, "symmetry": "Ag", "relative_intensity": null, "raman_active": true, "kinetic_energy": "O 100%", "motion": "stretches Nb–O"}, {"frequency_cm-1": 524, "symmetry": "Au", "relative_intensity": 7, "raman_active": false, "kinetic_energy": "O 90%"}, {"frequency_cm-1": 541, "symmetry": "Au", "relative_intensity": 28, "raman_active": false, "kinetic_energy": "O 95%", "motion": "stretches Nb–O"}, {"frequency_cm-1": 556, "symmetry": "Ag", "relative_intensity": null, "raman_active": true, "kinetic_energy": "O 99%"}, {"frequency_cm-1": 571, "symmetry": "Au", "relative_intensity": 29, "raman_active": false, "kinetic_energy": "O 96%"}, {"frequency_cm-1": 579, "symmetry": "Au", "relative_intensity": 33, "raman_active": false, "kinetic_energy": "O 96%", "motion": "stretches Nb–O"}, {"frequency_cm-1": 608, "symmetry": "Ag", "relative_intensity": null, "raman_active": true, "kinetic_energy": "O 99%"}, {"frequency_cm-1": 640, "symmetry": "Au", "relative_intensity": 47, "raman_active": false, "kinetic_energy": "O 98%", "motion": "stretches Nb–O"}, {"frequency_cm-1": 653, "symmetry": "Au", "relative_intensity": 24, "raman_active": false, "kinetic_energy": "O 97%"}, {"frequency_cm-1": 666, "symmetry": "Ag", "relative_intensity": null, "raman_active": true, "kinetic_energy": "O 100%", "motion": "stretches Nb–O"}, {"frequency_cm-1": 673, "symmetry": "Ag", "relative_intensity": null, "raman_active": true, "kinetic_energy": "O 100%", "motion": "stretches Nb–O"}, {"frequency_cm-1": 767, "symmetry": "Ag", "relative_intensity": null, "raman_active": true, "kinetic_energy": "O 100%", "motion": "stretches Nb–O"}, {"frequency_cm-1": 878, "symmetry": "Ag", "relative_intensity": null, "raman_active": true, "kinetic_energy": "O 100%", "motion": "stretches Nb–O"}]}, "ground_state": {"method": "r²SCAN", "program": "dft", "energy_above_hull_meV_per_atom": 27, "magnetic_order": "none"}, "notes_on_the_results": {"notes": ["The second strongest line, at 266 cm⁻¹, is 82% as strong as the strongest, so a small error could make them change places.", "The Born charges, as means over directions and each element's atoms, are 3.86 for Lu, 7.19 for Nb and −2.68 for O. A line's dipole needn't follow from the mean Born charges, since their principal values run from −5.49 to −1.35 for O."]}, "run_times": {"this_property": ["r²SCAN DFPT Γ-point phonons, permittivity and Born charges with their ground state (22 atoms, 36 k-points, further k-points of its own for the field's response): 2.0 min on 16 vCPUs (AMD EPYC).", "r²SCAN DFPT Γ-point phonons with their ground state (22 atoms, 144 k-points): 3.9 min on 16 vCPUs (AMD EPYC).", "Together these used 93 vCPU-minutes."]}}